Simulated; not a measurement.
{"subject": "Diffusion of H as an interstitial, at charge 0, along the Σ7 (321)[-111] symmetric tilt boundary of Si (diamond)", "series": ["Interstitials diffusing along the Σ7 (321)[-111] symmetric tilt boundary of Si (diamond), in which the moving element or its charge changes", "Diffusion of H as an interstitial, at charge 0, along grain boundaries of Si (diamond), in which the boundary changes"], "method": "Plane-wave PAW r²SCAN, at a cutoff of 510 eV, with no spin–orbit coupling, zero-point energy, tunnelling or entropy. The periodic cell has 252 sites and one defect, 12.2 Å from its images. Its size is fixed, as are the atoms at its second boundary, 15.3 Å away. The perfect crystal's cell has 216 sites, and meshes that are about as dense. A learned potential proposed the defect's forms and the hops between them, some of several atoms at once, within about 4.5 Å of the boundary. An optimiser of ours then relaxed on r²SCAN's forces the forms that might be lowest, and the forms and saddles of the lowest routes, aiming at 0.03 eV/Å, on 3 k-points and with a Gaussian smearing of 0.01 eV. Each relaxed hop was traced from end to end, in steps that move no atom by more than about 0.7 Å, so a short one may have no points but its ends and its top. No frequencies were calculated. Each energy is a single point on 3 k-points, with a search for lower electronic states, extrapolated from a smearing of 0.01 eV. In the hybrids that search is the program's lighter one. The other methods are such single points on r²SCAN's deciding structures, on 3 k-points, scaled to their own volume of Si: HSE06 (480 eV, lengths × 0.999), DD-PBE0 (480 eV, lengths × 1.0024) and PBEsol (480 eV, lengths × 0.9978). Lengths, charges and moments are r²SCAN's. DD-PBE0 is a dielectric-dependent hybrid, whose share of exact exchange, 0.085, is one over r²SCAN's electronic permittivity of the host. Levels are means over the k-points, counted from the perfect crystal's valence edge. One with little share near the defect is the host's. A route is a chain of hops that carries H on without end, at least partly along the named direction, and its migration barrier is its highest point over that defect's lowest form. Each migration barrier counts from the lowest state in its own cell, so where the boundary binds the mover it can have a higher one than the crystal and still carry more.", "known_errors": "In random cases with a gap, a second search, twice as hard and on another potential, changed the easiest direction's value by 0.14 eV on average (10% of the mean value), and by over 0.1 eV in 2 of 12, and the other direction's by 0.05 eV on average (3% of the mean value), and by over 0.1 eV in 1 of 10. In tests, mostly of metals' grain boundaries, a new search in a cell of about twice the area changed the easiest direction's value by 0.15 eV on average (8% of the mean value), and by over 0.1 eV in 7 of 12, and the other direction's by 0.13 eV on average (6% of the mean value), and by over 0.1 eV in 3 of 11. One ordered boundary or interface at 0 K isn't a real one, which is more disordered and has many routes.", "lab_check": "Too few measurements could be compared to pass or fail our migration barriers in semiconductors. The mean error of r²SCAN was 1.39 eV for 5 activation energies of guests in polycrystalline Si, two of them of one guest (51% of their size, with 4 of ours too low). A dopant's measured one includes the cost of forming the defect that carries it, which a migration barrier doesn't. Counted instead from the dopant on its site, as we did only afterwards, As's two values are 30 and 33% too low.", "clean_boundary": {"method": "r²SCAN", "crystal": "diamond", "sigma": 7, "disorientation_deg": 38.21, "energy_J_m2": 0.729, "excess_volume_A": 0.06, "work_of_separation_J_m2": 2.62, "roomiest_hole_radius_A": 2.76, "roomiest_hole_radius_in_the_bulk_A": 2.36, "repeat_in_coincidence_cells": 1, "found_by": "A search of 673 trials on interatomic potentials, ranked by the learned PET-MAD, varied the grains' slide, the boundary's number of atoms and its repeat, at the crystal's composition. r²SCAN relaxed the lowest candidates, and this is the lowest of those that ended soundly, or the simplest that ties with it."}, "gap_of_the_perfect_crystal_eV": {"r²SCAN": 0.77, "HSE06": 1.14, "DD-PBE0": 0.99, "PBEsol": 0.47}, "doubts": ["Some of these results are doubtful; see the notes after them."], "in_the_perfect_crystal": [{"defect": "H as an interstitial", "searched": {"PET-MAD": {"starts": 51, "forms": 2, "paths": 10}, "r²SCAN": {"forms": 1, "paths": 1}}, "forms": [{"form": "A", "H": {"neighbours_A": {"Si": [1.62, 1.62]}, "next_atom_beyond_those_A": 3.05, "Voronoi_volume_A3": 18.7, "moment_muB": 0.02}, "levels": {"r²SCAN": {"highest_filled": {"eV": 0.7, "share_near_the_defect": 0.43}, "lowest_empty": {"eV": 0.92, "share_near_the_defect": 0.15}, "cell_moment_muB": 1.0}, "HSE06": {"highest_filled": {"eV": 0.96, "share_near_the_defect": 0.46}, "lowest_empty": {"eV": 1.29, "share_near_the_defect": 0.14}, "cell_moment_muB": 1.0}}, "over_the_lowest_form_eV": {"r²SCAN": 0.0}}], "main_hops": [{"hop": 1, "between_forms": ["A", "A"], "atoms_that_move_A": [["H", 1.93]], "H_at_the_top": {"neighbours_A": {"Si": [1.65, 1.65]}, "next_atom_beyond_those_A": 2.4, "Voronoi_volume_A3": 14.8, "Bader_charge_e": -0.8, "moment_muB": 0.03}, "levels": {"r²SCAN": {"highest_filled": {"eV": 0.89, "share_near_the_defect": 0.2}, "lowest_empty": {"eV": 0.95, "share_near_the_defect": 0.1}, "cell_moment_muB": 0.47}, "HSE06": {"highest_filled": {"eV": 1.07, "share_near_the_defect": 0.43}, "lowest_empty": {"eV": 1.29, "share_near_the_defect": 0.13}, "cell_moment_muB": 1.0}}, "top_over_its_two_ends_eV": {"r²SCAN": [0.39, 0.39]}, "top_over_the_lowest_form_eV": {"r²SCAN": 0.39}}], "lowest_route_in_any_direction": {"hops_in_a_repeat": 2, "repeat_A": 3.85, "highest_hop": 1, "migration_barrier_eV": {"r²SCAN": 0.39, "HSE06": 0.4, "DD-PBE0": 0.39, "PBEsol": 0.23}}}], "at_the_boundary": [{"defect": "H as an interstitial", "searched": {"PET-MAD": {"starts": 224, "forms": 84, "paths": 449}, "r²SCAN": {"forms": 3, "paths": 3, "further_tops_looked_at": 36}}, "forms": [{"form": "A", "H": {"height_A": 0.15, "neighbours_A": {"Si": [1.57, 2.01]}, "next_atom_beyond_those_A": 3.1, "Voronoi_volume_A3": 22.9, "moment_muB": 0.04}, "levels": {"r²SCAN": {"highest_filled": {"eV": 0.22, "share_near_the_defect": 0.48}, "lowest_empty": {"eV": 0.92, "share_near_the_defect": 0.34}, "cell_moment_muB": 1.0}, "HSE06": {"highest_filled": {"eV": 0.31, "share_near_the_defect": 0.49}, "lowest_empty": {"eV": 1.29, "share_near_the_defect": 0.35}, "cell_moment_muB": 1.0}}, "over_the_lowest_form_eV": {"r²SCAN": 0.0}}, {"form": "B", "H": {"height_A": 0.35, "neighbours_A": {"Si": [1.52]}, "next_atom_beyond_those_A": 2.63, "Voronoi_volume_A3": 16.8, "moment_muB": 0.0}, "host_atoms_well_off_their_sites": 2, "levels": {"r²SCAN": {"highest_filled": {"eV": -0.05, "share_near_the_defect": 0.09}, "lowest_empty": {"eV": 0.75, "share_near_the_defect": 0.08}, "cell_moment_muB": 1.0}}, "over_the_lowest_form_eV": {"r²SCAN": 0.26}}, {"form": "C", "H": {"height_A": 0.08, "neighbours_A": {"Si": [1.58, 1.64]}, "next_atom_beyond_those_A": 2.54, "Voronoi_volume_A3": 16.7, "moment_muB": 0.0}, "levels": {"r²SCAN": {"highest_filled": {"eV": 1.02, "share_near_the_defect": 0.08}, "lowest_empty": {"eV": 1.07, "share_near_the_defect": 0.06}}}, "over_the_lowest_form_eV": {"r²SCAN": 0.81}}], "main_hops": [{"hop": 1, "between_forms": ["A", "B"], "atoms_that_move_A": [["H", 2.14], ["Si", 0.86]], "H_at_the_top": {"height_A": 0.02, "neighbours_A": {"Si": [1.88, 1.97]}, "next_atom_beyond_those_A": 2.57, "Voronoi_volume_A3": 16.2, "moment_muB": 0.09}, "levels": {"r²SCAN": {"highest_filled": {"eV": 0.06, "share_near_the_defect": 0.55}, "lowest_empty": {"eV": 0.38, "share_near_the_defect": 0.57}, "cell_moment_muB": 1.0}}, "top_over_its_two_ends_eV": {"r²SCAN": [0.89, 0.64]}, "top_over_the_lowest_form_eV": {"r²SCAN": 0.89}}, {"hop": 2, "between_forms": ["B", "C"], "atoms_that_move_A": [["H", 1.66], ["Si", 1.04]], "H_at_the_top": {"height_A": 0.06, "neighbours_A": {"Si": [1.63, 1.7]}, "next_atom_beyond_those_A": 2.56, "Voronoi_volume_A3": 16.5, "moment_muB": 0.04}, "levels": {"r²SCAN": {"highest_filled": {"eV": 0.91, "share_near_the_defect": 0.36}, "lowest_empty": {"eV": 1.01, "share_near_the_defect": 0.13}, "cell_moment_muB": 1.0}}, "top_over_its_two_ends_eV": {"r²SCAN": [0.65, 0.1]}, "top_over_the_lowest_form_eV": {"r²SCAN": 0.91}}, {"hop": 3, "between_forms": ["A", "C"], "atoms_that_move_A": [["H", 3.84]], "H_at_the_top": {"height_A": 0.09, "neighbours_A": {"Si": [1.83, 1.84]}, "next_atom_beyond_those_A": 2.45, "Voronoi_volume_A3": 14.7, "moment_muB": 0.09}, "levels": {"r²SCAN": {"highest_filled": {"eV": 0.06, "share_near_the_defect": 0.55}, "lowest_empty": {"eV": 0.42, "share_near_the_defect": 0.58}, "cell_moment_muB": 1.0}, "HSE06": {"highest_filled": {"eV": 0.14, "share_near_the_defect": 0.58}, "lowest_empty": {"eV": 0.74, "share_near_the_defect": 0.59}, "cell_moment_muB": 1.0}}, "top_over_its_two_ends_eV": {"r²SCAN": [1.0, 0.19]}, "top_over_the_lowest_form_eV": {"r²SCAN": 1.0}}], "lowest_route_along_[-111]": {"hops_in_a_repeat": 3, "repeat_A": {"[-111]": 3.14, "[1-45]": 5.88}, "highest_hop": 3, "migration_barrier_eV": {"r²SCAN": 1.0, "HSE06": 1.02, "DD-PBE0": 0.91, "PBEsol": 0.61}}, "lowest_route_along_[1-45]": {"hops_in_a_repeat": 3, "repeat_A": {"[-111]": 3.14, "[1-45]": 5.88}, "highest_hop": 3, "migration_barrier_eV": {"r²SCAN": 1.0, "HSE06": 1.02, "DD-PBE0": 0.91, "PBEsol": 0.61}}}], "result": {"in the perfect crystal": {"migration_barrier_eV": {"r²SCAN": 0.39, "HSE06": 0.4, "DD-PBE0": 0.39, "PBEsol": 0.23}}, "along [-111]": {"migration_barrier_eV": {"r²SCAN": 1.0, "HSE06": 1.02, "DD-PBE0": 0.91, "PBEsol": 0.61}}, "along [1-45]": {"migration_barrier_eV": {"r²SCAN": 1.0, "HSE06": 1.02, "DD-PBE0": 0.91, "PBEsol": 0.61}}, "segregation_energy_eV_negative_if_bound": {"r²SCAN": -1.01, "HSE06": -1.06, "DD-PBE0": -0.96, "PBEsol": -0.73}, "easiest_top_over_the_lowest_state_in_the_perfect_crystal_eV": {"r²SCAN": -0.02, "HSE06": -0.04, "DD-PBE0": -0.05, "PBEsol": -0.12}, "easiest_direction_less_the_perfect_crystal_eV": {"r²SCAN": 0.61, "HSE06": 0.62, "DD-PBE0": 0.52, "PBEsol": 0.39}, "agreement": "The methods agree on the sign. In r²SCAN, HSE06, DD-PBE0 and PBEsol the migration barrier is higher along the boundary. They span 0.23 eV, or 37% of the largest.", "with_the_segregation_energy_counted": {"about": "That difference plus the segregation energy is the change in the activation energy of the flux that this defect carries, while it's dilute and in equilibrium with the perfect crystal. A strongly bound one soon fills its sites, and then gains less. Another defect may carry more.", "easiest_direction_less_the_perfect_crystal_eV": {"r²SCAN": -0.4, "HSE06": -0.44, "DD-PBE0": -0.44, "PBEsol": -0.34}, "agreement": "The methods agree on the sign. In r²SCAN, HSE06, DD-PBE0 and PBEsol that flux has a lower activation energy along the boundary. They span 0.10 eV, or 23% of the largest."}, "log10_rates": {"about": "The common logarithm of (kT/h) exp(−E/kT), per second, with that migration barrier as E. The prefactor is assumed, and entropies and correlation are left out, so it may be off by a few powers of ten. It's for a defect that is already there.", "at_400_C": {"easiest direction": {"r²SCAN": 5.7, "HSE06": 5.5, "DD-PBE0": 6.3, "PBEsol": 8.6, "spread": 3.1}, "perfect crystal": {"r²SCAN": 10.2, "HSE06": 10.2, "DD-PBE0": 10.2, "PBEsol": 11.4, "spread": 1.2}}, "at_1000_C": {"easiest direction": {"r²SCAN": 9.5, "HSE06": 9.4, "DD-PBE0": 9.8, "PBEsol": 11.0, "spread": 1.6}, "perfect crystal": {"r²SCAN": 11.9, "HSE06": 11.8, "DD-PBE0": 11.9, "PBEsol": 12.5, "spread": 0.7}}}}, "structures": {"of": "H as an interstitial, at the boundary, relaxed in r²SCAN", "cell_A": [[12.5729, -5.8805, 0.0], [3.1432, 11.7609, 0.0], [0.0, 0.0, 30.6674]], "boundary_at_z_A": 15.33, "symbols": "Si Si Si Si Si Si Si Si Si Si Si Si Si Si Si Si Si Si Si Si Si Si Si Si Si Si Si Si Si Si Si Si Si Si Si Si Si Si Si Si Si Si Si Si Si Si Si Si Si Si Si Si Si Si Si Si Si Si Si Si Si Si Si Si Si Si Si Si Si Si Si Si Si Si Si Si Si Si Si Si Si Si Si Si Si Si Si Si Si Si Si Si Si Si Si Si Si Si Si Si Si Si Si Si Si Si Si Si Si Si Si Si Si Si Si Si Si Si Si Si Si Si Si Si Si Si Si Si Si Si Si Si Si Si Si Si Si Si Si Si Si Si Si Si Si Si Si Si Si Si Si Si Si Si Si Si Si Si Si Si Si Si Si Si Si Si Si Si Si Si Si Si Si Si Si Si Si Si Si Si Si Si Si Si Si Si Si Si Si Si Si Si Si Si Si Si Si Si Si Si Si Si Si Si Si Si Si Si Si Si Si Si Si Si Si Si Si Si Si Si Si Si Si Si Si Si Si Si Si Si Si Si Si Si Si Si Si Si Si Si Si Si Si Si Si Si Si Si Si Si Si Si H", "lowest_form_A": [[3.54, 4.11, 0.16], [2.74, 6.13, 0.96], [0.42, 6.31, 1.09], [0.44, 2.55, 1.24], [-0.37, 8.4, 1.69], [2.58, 3.0, 29.02], [0.3, 2.9, 29.39], [0.38, 6.83, 29.52], [2.65, 7.54, 29.79], [2.7, 9.84, 30.5], [12.96, 4.11, 0.16], [12.17, 6.13, 0.96], [9.85, 6.31, 1.09], [9.87, 2.55, 1.24], [9.06, 8.4, 1.69], [12.01, 3.0, 29.02], [9.72, 2.9, 29.39], [9.81, 6.83, 29.52], [12.08, 7.54, 29.79], [12.13, 9.84, 30.5], [9.82, 9.99, 0.16], [9.02, 12.01, 0.96], [6.7, 12.19, 1.09], [6.73, 8.43, 1.24], [5.92, 14.28, 1.69], [8.86, 8.88, 29.02], [6.58, 8.78, 29.39], [6.67, 12.71, 29.52], [8.94, 13.42, 29.79], [8.99, 15.72, 30.5], [3.51, 10.38, 2.04], [-0.45, 4.5, 2.21], [-0.32, 0.8, 2.73], [3.65, 6.7, 2.99], [2.76, 8.79, 3.61], [0.42, 8.82, 3.81], [0.42, 4.99, 4.37], [2.78, 5.05, 4.44], [0.44, 1.22, 4.99], [-0.36, 7.08, 5.15], [3.58, 9.22, 5.78], [-0.35, 3.3, 5.8], [2.79, 11.31, 6.5], [3.57, 5.46, 6.59], [2.78, 7.57, 7.27], [0.43, 7.51, 7.32], [0.44, 3.72, 7.98], [2.79, 3.76, 8.01], [-2.71, 5.82, 8.72], [-0.35, 5.81, 8.75], [-0.36, 2.04, 9.41], [3.57, 7.99, 9.44], [3.57, 4.19, 10.19], [2.78, 10.07, 10.25], [2.81, 6.33, 10.9], [0.45, 6.22, 10.93], [-0.35, 8.33, 11.58], [0.42, 2.44, 11.59], [-0.39, 4.52, 12.34], [3.56, 10.48, 12.48], [3.6, 6.8, 13.08], [-0.32, 0.85, 13.18], [0.56, 8.76, 13.69], [2.85, 8.85, 14.06], [2.8, 4.93, 14.19], [0.52, 4.22, 14.45], [0.48, 1.92, 15.17], [-0.41, 7.65, 15.49], [0.4, 5.63, 16.28], [2.73, 5.46, 16.43], [2.7, 9.22, 16.57], [3.46, 3.37, 17.08], [-0.36, 1.38, 17.37], [3.59, 7.27, 17.56], [3.46, 10.96, 18.07], [-0.5, 5.07, 18.32], [0.36, 2.97, 18.98], [2.69, 2.94, 19.2], [2.73, 6.78, 19.72], [0.36, 6.71, 19.78], [2.71, 10.55, 20.34], [3.5, 4.69, 20.52], [-0.44, 2.54, 21.15], [3.5, 8.47, 21.15], [0.36, 0.44, 21.86], [-0.42, 6.3, 21.94], [0.36, 4.19, 22.63], [2.72, 4.25, 22.69], [2.72, 8.04, 23.34], [0.36, 8.0, 23.36], [5.86, 5.94, 24.12], [3.5, 5.96, 24.11], [3.51, 9.72, 24.78], [-0.42, 3.76, 24.79], [-0.42, 7.56, 25.54], [0.38, 1.69, 25.6], [0.34, 5.42, 26.25], [2.7, 5.53, 26.28], [3.51, 3.43, 26.93], [2.74, 9.31, 26.95], [3.56, 7.22, 27.69], [-0.41, 1.27, 27.82], [-0.45, 4.96, 28.42], [3.48, 10.91, 28.51], [12.94, 10.38, 2.04], [8.98, 4.5, 2.2], [9.12, 0.8, 2.73], [13.08, 6.7, 2.99], [12.19, 8.79, 3.61], [9.85, 8.82, 3.8], [9.85, 4.98, 4.36], [12.22, 5.05, 4.44], [9.87, 1.21, 4.99], [9.06, 7.07, 5.13], [13.01, 9.22, 5.78], [9.08, 3.3, 5.79], [12.22, 11.31, 6.5], [13.0, 5.46, 6.59], [12.22, 7.56, 7.26], [9.86, 7.49, 7.29], [9.87, 3.72, 7.98], [12.22, 3.76, 8.02], [6.72, 5.85, 8.66], [9.08, 5.81, 8.74], [9.08, 2.04, 9.41], [13.01, 7.99, 9.43], [13.0, 4.19, 10.2], [12.21, 10.06, 10.24], [12.25, 6.33, 10.9], [9.89, 6.23, 10.91], [9.08, 8.32, 11.58], [9.86, 2.44, 11.58], [9.04, 4.53, 12.31], [13.0, 10.47, 12.47], [13.03, 6.79, 13.09], [9.12, 0.84, 13.14], [10.0, 8.75, 13.68], [12.28, 8.85, 14.05], [12.18, 4.93, 14.18], [9.9, 4.23, 14.45], [9.85, 1.92, 15.16], [9.04, 7.66, 15.5], [9.81, 5.62, 16.3], [12.14, 5.45, 16.43], [12.14, 9.22, 16.57], [12.93, 3.35, 17.02], [9.07, 1.39, 17.39], [13.02, 7.26, 17.54], [12.89, 10.96, 18.07], [8.94, 5.08, 18.36], [9.82, 2.97, 18.97], [12.16, 2.94, 19.15], [12.18, 6.78, 19.71], [9.81, 6.73, 19.79], [12.14, 10.55, 20.34], [12.95, 4.68, 20.5], [9.0, 2.54, 21.14], [12.92, 8.46, 21.16], [9.79, 0.44, 21.86], [9.01, 6.31, 21.95], [9.8, 4.2, 22.62], [12.16, 4.24, 22.67], [12.14, 8.04, 23.34], [9.79, 8.0, 23.38], [15.29, 5.93, 24.07], [12.93, 5.95, 24.1], [12.94, 9.72, 24.78], [9.01, 3.76, 24.79], [9.01, 7.56, 25.56], [9.81, 1.69, 25.59], [9.78, 5.42, 26.25], [12.13, 5.52, 26.27], [12.94, 3.42, 26.92], [12.17, 9.31, 26.95], [12.99, 7.22, 27.68], [9.02, 1.27, 27.82], [8.98, 4.96, 28.42], [12.91, 10.91, 28.51], [9.79, 16.26, 2.03], [5.84, 10.38, 2.21], [5.97, 6.68, 2.72], [9.93, 12.58, 2.99], [9.05, 14.67, 3.6], [6.7, 14.7, 3.81], [6.7, 10.87, 4.37], [9.07, 10.93, 4.43], [6.73, 7.1, 4.97], [5.92, 12.96, 5.15], [9.87, 15.1, 5.77], [5.94, 9.18, 5.79], [9.07, 17.21, 6.47], [9.86, 11.33, 6.58], [9.07, 13.44, 7.24], [6.72, 13.4, 7.32], [6.72, 9.6, 7.98], [9.08, 9.6, 7.98], [3.58, 11.7, 8.71], [5.93, 11.69, 8.74], [5.93, 7.92, 9.42], [9.86, 13.86, 9.4], [9.86, 10.02, 10.14], [9.06, 15.96, 10.14], [9.09, 12.14, 10.78], [6.73, 12.1, 10.92], [5.92, 14.2, 11.57], [6.71, 8.32, 11.6], [5.89, 10.4, 12.34], [9.86, 16.4, 12.32], [9.92, 12.56, 12.91], [5.96, 6.71, 13.16], [6.87, 14.63, 13.66], [9.16, 14.62, 13.62], [9.05, 10.81, 14.17], [6.78, 10.09, 14.46], [6.74, 7.78, 15.17], [5.94, 13.54, 15.5], [6.7, 11.5, 16.29], [9.02, 11.37, 16.41], [8.95, 15.19, 16.99], [9.8, 9.27, 17.02], [5.92, 7.28, 17.41], [9.88, 13.14, 17.62], [9.76, 16.94, 18.3], [5.79, 10.96, 18.34], [6.68, 8.87, 18.97], [9.02, 8.83, 19.15], [9.02, 12.64, 19.76], [6.64, 12.6, 19.8], [8.99, 16.46, 20.48], [9.8, 10.55, 20.52], [5.86, 8.43, 21.14], [9.79, 14.34, 21.18], [6.65, 6.36, 21.94], [5.86, 12.18, 21.96], [6.65, 10.08, 22.63], [9.01, 10.12, 22.69], [9.0, 13.91, 23.35], [6.65, 13.89, 23.37], [12.15, 11.81, 24.07], [9.79, 11.83, 24.11], [9.8, 15.6, 24.78], [5.87, 9.64, 24.8], [5.87, 13.45, 25.55], [6.66, 7.58, 25.63], [6.63, 11.31, 26.25], [8.99, 11.4, 26.28], [9.8, 9.3, 26.93], [9.02, 15.18, 26.95], [9.84, 13.1, 27.69], [5.88, 7.15, 27.84], [5.84, 10.84, 28.42], [9.77, 16.79, 28.52], [6.22, 3.56, 15.48]], "top_of_the_easiest_route_A": [[3.54, 4.11, 0.16], [2.74, 6.13, 0.96], [0.42, 6.31, 1.09], [0.44, 2.55, 1.24], [-0.37, 8.4, 1.69], [2.58, 3.0, 29.02], [0.3, 2.9, 29.39], [0.38, 6.83, 29.52], [2.65, 7.54, 29.79], [2.7, 9.84, 30.5], [12.96, 4.11, 0.16], [12.17, 6.13, 0.96], [9.85, 6.31, 1.09], [9.87, 2.55, 1.24], [9.06, 8.4, 1.69], [12.01, 3.0, 29.02], [9.72, 2.9, 29.39], [9.81, 6.83, 29.52], [12.08, 7.54, 29.79], [12.13, 9.84, 30.5], [9.82, 9.99, 0.16], [9.02, 12.01, 0.96], [6.7, 12.19, 1.09], [6.73, 8.43, 1.24], [5.92, 14.28, 1.69], [8.86, 8.88, 29.02], [6.58, 8.78, 29.39], [6.67, 12.71, 29.52], [8.94, 13.42, 29.79], [8.99, 15.72, 30.5], [3.51, 10.38, 2.04], [-0.45, 4.5, 2.21], [-0.32, 0.8, 2.73], [3.64, 6.69, 2.99], [2.76, 8.79, 3.62], [0.41, 8.82, 3.81], [0.42, 4.98, 4.37], [2.79, 5.04, 4.45], [0.44, 1.21, 5.0], [-0.37, 7.08, 5.16], [3.57, 9.21, 5.79], [-0.35, 3.29, 5.81], [2.78, 11.31, 6.51], [3.57, 5.45, 6.61], [2.78, 7.56, 7.28], [0.43, 7.51, 7.33], [0.44, 3.71, 8.0], [2.79, 3.74, 8.03], [-2.71, 5.82, 8.72], [-0.35, 5.8, 8.76], [-0.36, 2.03, 9.44], [3.57, 7.98, 9.45], [3.57, 4.17, 10.21], [2.78, 10.06, 10.26], [2.81, 6.32, 10.91], [0.45, 6.22, 10.93], [-0.36, 8.33, 11.59], [0.42, 2.44, 11.61], [-0.4, 4.52, 12.34], [3.56, 10.48, 12.49], [3.6, 6.78, 13.09], [-0.33, 0.84, 13.18], [0.56, 8.76, 13.69], [2.85, 8.84, 14.06], [2.78, 4.91, 14.18], [0.5, 4.23, 14.46], [0.41, 1.93, 15.17], [-0.41, 7.66, 15.5], [0.41, 5.64, 16.28], [2.73, 5.46, 16.42], [2.7, 9.22, 16.57], [3.51, 3.36, 17.04], [-0.38, 1.39, 17.38], [3.59, 7.27, 17.55], [3.47, 10.98, 18.06], [-0.5, 5.08, 18.32], [0.38, 2.98, 18.96], [2.72, 2.95, 19.16], [2.73, 6.78, 19.71], [0.36, 6.72, 19.78], [2.72, 10.56, 20.33], [3.51, 4.7, 20.5], [-0.43, 2.55, 21.13], [3.5, 8.48, 21.14], [0.36, 0.46, 21.85], [-0.42, 6.31, 21.94], [0.36, 4.2, 22.62], [2.72, 4.25, 22.67], [2.72, 8.05, 23.33], [0.36, 8.01, 23.36], [5.86, 5.94, 24.08], [3.5, 5.96, 24.1], [3.51, 9.72, 24.77], [-0.42, 3.77, 24.78], [-0.42, 7.57, 25.54], [0.38, 1.7, 25.59], [0.34, 5.43, 26.24], [2.7, 5.53, 26.27], [3.51, 3.43, 26.92], [2.73, 9.31, 26.94], [3.56, 7.23, 27.68], [-0.41, 1.27, 27.82], [-0.45, 4.96, 28.42], [3.48, 10.91, 28.51], [12.94, 10.38, 2.04], [8.98, 4.5, 2.21], [9.11, 0.8, 2.73], [13.08, 6.7, 2.99], [12.19, 8.79, 3.62], [9.84, 8.82, 3.81], [9.85, 4.98, 4.36], [12.22, 5.04, 4.44], [9.87, 1.21, 5.0], [9.06, 7.06, 5.14], [13.0, 9.22, 5.79], [9.08, 3.29, 5.8], [12.22, 11.31, 6.51], [13.0, 5.45, 6.6], [12.21, 7.56, 7.27], [9.86, 7.49, 7.31], [9.86, 3.71, 7.98], [12.22, 3.75, 8.02], [6.71, 5.8, 8.75], [9.07, 5.79, 8.75], [9.07, 2.03, 9.43], [13.0, 7.98, 9.44], [13.0, 4.18, 10.2], [12.2, 10.05, 10.24], [12.23, 6.32, 10.9], [9.87, 6.2, 10.92], [9.07, 8.3, 11.56], [9.85, 2.44, 11.6], [9.01, 4.51, 12.35], [12.99, 10.48, 12.47], [13.03, 6.79, 13.08], [9.09, 0.84, 13.16], [10.01, 8.69, 13.66], [12.29, 8.85, 14.05], [12.2, 4.93, 14.19], [9.92, 4.24, 14.46], [9.85, 1.93, 15.17], [9.03, 7.68, 15.5], [9.82, 5.64, 16.3], [12.15, 5.46, 16.43], [12.13, 9.24, 16.55], [12.93, 3.37, 17.02], [9.06, 1.4, 17.39], [13.0, 7.28, 17.54], [12.89, 10.98, 18.07], [8.93, 5.09, 18.34], [9.82, 2.99, 18.96], [12.16, 2.95, 19.15], [12.16, 6.79, 19.71], [9.79, 6.77, 19.75], [12.14, 10.56, 20.34], [12.95, 4.7, 20.49], [9.0, 2.55, 21.13], [12.93, 8.48, 21.14], [9.79, 0.46, 21.85], [9.01, 6.34, 21.92], [9.8, 4.22, 22.6], [12.16, 4.26, 22.66], [12.14, 8.04, 23.33], [9.79, 8.01, 23.37], [15.29, 5.94, 24.07], [12.93, 5.96, 24.09], [12.94, 9.72, 24.77], [9.01, 3.78, 24.77], [9.01, 7.57, 25.55], [9.81, 1.7, 25.58], [9.78, 5.43, 26.24], [12.13, 5.53, 26.27], [12.94, 3.43, 26.92], [12.16, 9.31, 26.94], [12.98, 7.23, 27.68], [9.02, 1.28, 27.81], [8.98, 4.96, 28.42], [12.91, 10.91, 28.51], [9.79, 16.26, 2.04], [5.84, 10.38, 2.21], [5.97, 6.68, 2.74], [9.93, 12.58, 2.99], [9.05, 14.67, 3.61], [6.7, 14.7, 3.81], [6.7, 10.86, 4.37], [9.07, 10.92, 4.44], [6.72, 7.08, 5.0], [5.92, 12.95, 5.15], [9.86, 15.1, 5.78], [5.93, 9.17, 5.8], [9.07, 17.18, 6.52], [9.86, 11.33, 6.6], [9.07, 13.44, 7.26], [6.71, 13.38, 7.33], [6.72, 9.58, 7.99], [9.07, 9.6, 7.99], [3.57, 11.7, 8.72], [5.93, 11.67, 8.75], [5.93, 7.9, 9.44], [9.86, 13.87, 9.42], [9.86, 10.02, 10.16], [9.06, 15.92, 10.29], [9.09, 12.16, 10.81], [6.73, 12.08, 10.92], [5.94, 14.19, 11.6], [6.7, 8.28, 11.62], [5.89, 10.38, 12.35], [9.82, 16.27, 12.55], [9.88, 12.59, 12.95], [5.96, 6.67, 13.2], [6.86, 14.6, 13.7], [9.13, 14.53, 14.16], [9.05, 10.74, 14.09], [6.78, 10.08, 14.47], [6.72, 7.78, 15.18], [5.86, 13.55, 15.5], [6.68, 11.54, 16.27], [9.01, 11.55, 16.3], [9.0, 15.16, 16.66], [9.79, 9.36, 16.94], [5.92, 7.28, 17.4], [9.88, 13.21, 17.65], [9.74, 16.89, 18.13], [5.8, 10.97, 18.32], [6.67, 8.88, 18.96], [9.02, 8.89, 19.09], [9.01, 12.67, 19.77], [6.64, 12.61, 19.79], [8.99, 16.45, 20.38], [9.8, 10.57, 20.5], [5.86, 8.44, 21.13], [9.79, 14.37, 21.17], [6.65, 6.35, 21.87], [5.86, 12.19, 21.95], [6.65, 10.08, 22.62], [9.01, 10.13, 22.67], [9.0, 13.93, 23.35], [6.65, 13.89, 23.37], [12.15, 11.82, 24.06], [9.79, 11.84, 24.1], [9.8, 15.61, 24.78], [5.87, 9.65, 24.79], [5.87, 13.45, 25.54], [6.66, 7.58, 25.6], [6.63, 11.31, 26.24], [8.99, 11.41, 26.27], [9.79, 9.31, 26.92], [9.02, 15.19, 26.95], [9.84, 13.11, 27.68], [5.88, 7.15, 27.82], [5.84, 10.84, 28.42], [9.77, 16.79, 28.52], [6.0, 1.28, 15.24]]}, "notes_on_the_results": {"doubts": ["For H as an interstitial, in the perfect crystal: in PBEsol, its lowest form has a filled level above the crystal's conduction edge, so the defect's own charge there may not be the cell's.", "For H as an interstitial, in the perfect crystal: in r²SCAN and PBEsol, its highest point in any direction has a filled level above the crystal's conduction edge, so the defect's own charge there may not be the cell's."]}, "run_times": ["search for forms and paths on the learned potential PET-MAD (253 atoms): 16,093 s on 16 vCPUs (AMD EPYC).", "r²SCAN relaxations of forms, paths and saddles in the DFT code, 30 runs (217 to 253 atoms): 227 to 4,833 s each on 16 vCPUs (AMD EPYC, Intel Xeon).", "search for forms and paths on the learned potential PET-MAD, 11 runs (217 to 253 atoms): 4 to 996 s each on 8 vCPUs (AMD EPYC).", "r²SCAN single point, with a search for lower electronic states, in the DFT code, 9 runs (217 to 253 atoms): 18 to 41 s each on one H200.", "HSE06 stresses of the perfect crystal, for its lattice, in the DFT code (2 atoms): 7 s on 16 vCPUs (AMD EPYC).", "HSE06 single point, with a search for lower electronic states, in the DFT code, 6 runs (216 to 253 atoms): 42 to 75 s each on one H200.", "r²SCAN electronic permittivity of the perfect crystal (2 atoms): 3 s on 16 vCPUs (AMD EPYC).", "DD-PBE0 stresses of the perfect crystal, for its lattice, in the DFT code (2 atoms): 12 s on 16 vCPUs (AMD EPYC).", "DD-PBE0 single point, with a search for lower electronic states, in the DFT code, 6 runs (216 to 253 atoms): 49 to 120 s each on one H200.", "PBEsol stresses of the perfect crystal, for its lattice, in the DFT code (2 atoms): 3 s on 16 vCPUs (AMD EPYC).", "PBEsol single point, with a search for lower electronic states, in the DFT code, 6 runs (216 to 253 atoms): 14 to 25 s each on one H200.", "r²SCAN band edges of the perfect crystal (2 atoms): 3 s on 16 vCPUs (AMD EPYC).", "HSE06 band edges of the perfect crystal (2 atoms): 5 s on 16 vCPUs (AMD EPYC).", "DD-PBE0 band edges of the perfect crystal (2 atoms): 6 s on 16 vCPUs (AMD EPYC).", "PBEsol band edges of the perfect crystal (2 atoms): 3 s on 16 vCPUs (AMD EPYC).", "r²SCAN single point, with a search for lower electronic states, in the DFT code (216 atoms): 17 s on one H100."]}